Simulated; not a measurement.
{"material": "MgNiGe", "structure_type": "space group Pnma", "space_group": "Pnma (62)", "method": "Plane-wave PAW DFT, on a perfect, fully ordered crystal. r²SCAN, PBEsol and RPBE each relaxed it at 0 K within its space group, and searched its primitive cell for a lower electronic or magnetic state. Each keeps its own lattice. The main method is r²SCAN, whose lattice and moments any further method takes, with no such search. Spin–orbit coupling is left out unless it's named. The values are thermal means at 295 K over the interpolated bands' Fermi surface, of both spins. ρλ is the resistivity times the mean free path if every state has the same path, and at equal specularity and reflection a lower one usually means that walls and grain boundaries cost less. Its mean is that of the mean conductivity. The ballistic conductance is per area of the named plane. Sheets are counted in the double-zone scheme where the space group sticks bands together. A separate HSE06 run did search for a lower state, and the doubts give its result. These values have no lab check of their own.", "conventional_cell_by_method": {"r²SCAN": {"a_A": 6.4509, "b_A": 4.0431, "c_A": 6.8792}, "PBEsol": {"a_A": 6.4298, "b_A": 4.049, "c_A": 6.8455}, "RPBE": {"a_A": 6.565, "b_A": 4.1354, "c_A": 7.0132}}, "primitive_cell_in_r²SCAN": {"vectors_A": [[6.4509, 0.0, 0.0], [0.0, 4.0431, 0.0], [0.0, 0.0, 6.8792]], "fractional_sites": [["Mg", 0.0035, 0.25, 0.1885], ["Mg", 0.4965, 0.75, 0.6885], ["Mg", 0.9965, 0.75, 0.8115], ["Mg", 0.5035, 0.25, 0.3115], ["Ni", 0.3465, 0.25, 0.9446], ["Ni", 0.1535, 0.75, 0.4446], ["Ni", 0.6535, 0.75, 0.0554], ["Ni", 0.8465, 0.25, 0.5554], ["Ge", 0.2095, 0.25, 0.6177], ["Ge", 0.2905, 0.75, 0.1177], ["Ge", 0.7905, 0.75, 0.3823], ["Ge", 0.7095, 0.25, 0.8823]]}, "by_method": {"r²SCAN": {"rho_lambda_1e-16_ohm_m2": {"along a": 21.4, "along b": 9.89, "along c": 15.1, "mean": 14.0}, "ballistic_conductance_1e15_S_m2": {"(001)": 0.495, "(100)": 0.41, "(010)": 0.658, "(110)": 0.599, "(101)": 0.473, "(011)": 0.639, "(111)": 0.59, "mean over all planes": 0.535}, "area_of_both_spins_per_A2": 21.8, "mean_speed_1e5_m_s": 6.09, "states_per_eV_and_atom": 0.385}, "PBEsol": {"rho_lambda_1e-16_ohm_m2": {"along a": 20.4, "along b": 10.1, "along c": 15.3, "mean": 14.1}, "ballistic_conductance_1e15_S_m2": {"(001)": 0.492, "(100)": 0.417, "(010)": 0.649, "(110)": 0.596, "(101)": 0.477, "(011)": 0.63, "(111)": 0.585, "mean over all planes": 0.533}, "area_of_both_spins_per_A2": 21.7, "mean_speed_1e5_m_s": 6.0, "states_per_eV_and_atom": 0.384}, "RPBE": {"rho_lambda_1e-16_ohm_m2": {"along a": 21.1, "along b": 10.3, "along c": 15.7, "mean": 14.5}, "ballistic_conductance_1e15_S_m2": {"(001)": 0.479, "(100)": 0.402, "(010)": 0.632, "(110)": 0.579, "(101)": 0.464, "(011)": 0.614, "(111)": 0.569, "mean over all planes": 0.519}, "area_of_both_spins_per_A2": 21.2, "mean_speed_1e5_m_s": 5.76, "states_per_eV_and_atom": 0.414}, "r²SCAN with spin–orbit coupling": {"rho_lambda_1e-16_ohm_m2": {"along a": 21.6, "along b": 9.93, "along c": 15.2, "mean": 14.1}, "ballistic_conductance_1e15_S_m2": {"(001)": 0.493, "(100)": 0.406, "(010)": 0.655, "(110)": 0.597, "(101)": 0.47, "(011)": 0.636, "(111)": 0.588, "mean over all planes": 0.533}, "area_of_both_spins_per_A2": 21.7, "mean_speed_1e5_m_s": 6.06, "states_per_eV_and_atom": 0.386}, "LAK": {"rho_lambda_1e-16_ohm_m2": {"along a": 21.2, "along b": 10.2, "along c": 15.4, "mean": 14.3}, "ballistic_conductance_1e15_S_m2": {"(001)": 0.486, "(100)": 0.407, "(010)": 0.641, "(110)": 0.587, "(101)": 0.467, "(011)": 0.625, "(111)": 0.579, "mean over all planes": 0.526}, "area_of_both_spins_per_A2": 21.4, "mean_speed_1e5_m_s": 6.08, "states_per_eV_and_atom": 0.383}, "TASK": {"rho_lambda_1e-16_ohm_m2": {"along a": 24.7, "along b": 9.6, "along c": 14.9, "mean": 14.2}, "ballistic_conductance_1e15_S_m2": {"(001)": 0.496, "(100)": 0.381, "(010)": 0.668, "(110)": 0.601, "(101)": 0.456, "(011)": 0.648, "(111)": 0.592, "mean over all planes": 0.53}, "area_of_both_spins_per_A2": 21.6, "mean_speed_1e5_m_s": 6.28, "states_per_eV_and_atom": 0.375}, "HSE06": {"rho_lambda_1e-16_ohm_m2": {"along a": 20.6, "along b": 10.4, "along c": 15.1, "mean": 14.2}, "ballistic_conductance_1e15_S_m2": {"(001)": 0.493, "(100)": 0.413, "(010)": 0.629, "(110)": 0.581, "(101)": 0.475, "(011)": 0.62, "(111)": 0.576, "mean over all planes": 0.527}, "area_of_both_spins_per_A2": 21.5, "mean_speed_1e5_m_s": 7.76, "states_per_eV_and_atom": 0.297}}, "mean_rho_lambda": {"range_across_methods_as_percent_of_their_mean": 3.1, "over_copper's_in_the_same_functional": {"r²SCAN": 2.13, "PBEsol": 2.16, "RPBE": 2.09, "r²SCAN with spin–orbit coupling": 2.14, "LAK": 2.16, "TASK": 2.15, "HSE06": 2.16}}, "sheets_in_r²SCAN_at_0_K_with_at_least_1_percent_of_the_area": [{"copies": 1, "form": "open", "percent_of_the_area": 55.0, "mean_speed_1e5_m_s": 4.86}, {"copies": 1, "form": "open", "percent_of_the_area": 42.0, "mean_speed_1e5_m_s": 7.73}, {"copies": 2, "form": "closed, around holes", "percent_of_the_area": 2.9, "mean_speed_1e5_m_s": 5.96}, {"copies": 2, "form": "closed, around electrons", "percent_of_the_area": 1.0, "mean_speed_1e5_m_s": 3.91}], "percent_of_the_projected_states_within_0.1_eV_of_the_Fermi_level_in_r²SCAN": {"Mg s": 5, "Mg p": 3, "Ni s": 2, "Ni p": 4, "Ni d": 44, "Ge s": 3, "Ge p": 39}, "notes_on_the_results": {"doubts": ["In HSE06 the program warned of a possible lower state, with a gap or unpaired spins, though true metals can get that warning too. A search of the primitive cell found none."]}, "run_times": ["r²SCAN relaxation of the crystal, with a search for lower electronic states, in the DFT code (12 atoms): 495 s on 32 vCPUs (AMD EPYC).", "PBEsol relaxation of the crystal, with a search for lower electronic states, in the DFT code (12 atoms): 139 s on 32 vCPUs (AMD EPYC 9755).", "RPBE relaxation of the crystal, with a search for lower electronic states, in the DFT code (12 atoms): 102 s on 32 vCPUs (AMD EPYC).", "r²SCAN Fermi surface, in the DFT code (12 atoms): 64 s on 16 vCPUs (Intel Xeon 6975P-C).", "PBEsol Fermi surface, in the DFT code (12 atoms): 42 s on 16 vCPUs (AMD EPYC 9755).", "RPBE Fermi surface, in the DFT code (12 atoms): 29 s on 16 vCPUs (AMD EPYC 9755).", "r²SCAN with spin–orbit coupling Fermi surface, in the DFT code (12 atoms): 196 s on 16 vCPUs (AMD EPYC 9755).", "LAK Fermi surface, in the DFT code (12 atoms): 40 s on 16 vCPUs (AMD EPYC 9755).", "TASK Fermi surface, in the DFT code (12 atoms): 38 s on 16 vCPUs (Intel Xeon 6975P-C).", "HSE06 Fermi surface, in the DFT code (12 atoms): 100 s on 16 vCPUs (Intel Xeon 6975P-C).", "HSE06 Fermi surface after a search for lower electronic states, in the DFT code (12 atoms): 503 s on 16 vCPUs (Intel Xeon 6975P-C)."]}